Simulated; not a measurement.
{"subject": "A substitution in water: the Si–O bond of Si(OH)₃–OH, attacked in water by OH⁻, with 3 further water molecules", "context": "The molecule can be a dissolved product of etching. The etchant is met in TMAH, KOH and ammonia baths. Clusters and etchants are crossed systematically, so this needn't be a workable etch, and one step's rate isn't a film's etch rate.", "cluster_smiles": "O[Si:1](O)(O)[OH:2]", "etchant_smiles": "[OH-:3]", "numbered_atoms": "1 is the centre, 2 leaves it, and 3 or an atom like it attacks. Protons on N, O, S and halogens are free to move, so the names are of the starting forms.", "total_charge": -1, "method": {"search": "A learned potential (OrbMol-v2), with a correction for the solvent that we fitted to DFT, searched at random for the complexes, intermediates and saddles, with protons passing directly or by way of the other molecules. It kept only paths on which the named etchant breaks the named bond, though a water may bind the centre too, and which leave the cluster's other bonds whole. So an attack by another of the molecules, on another bond or on a capping group may be faster. Most of that search ran on a quicker network that we taught to copy the potential, which then refined the lowest. All structures are closed shells, so no path by way of radicals, or of the solid's own electrons and holes, was searched.", "structures_and_vibrations": "B3LYP-D4 in PySCF, in a C-PCM continuum of water with SMD's radii (but at least 2 Å for metals), then converged the lowest candidates, followed each saddle downhill to both its ends by relaxations in short steps, and gave the vibrations, by differences of its forces. Its basis is def2-SVP on H to F, and def2-TZVP on heavier atoms without the main groups' f functions, with diffuse functions on N, chalcogens and halogens. Every structure, vibration and energy here is from DFT or beyond. ", "energies": "Final energies are single points by PySCF, in the def2-TZVPD basis with density fitting, in SMD's continuum of water at 25 °C, with SMD18's radii for Br and I and at least 2 Å for each metal. Elements past Kr have def2's scalar-relativistic core potentials, and there is no other relativity, no spin–orbit coupling and no counterpoise correction. The second continuum is C-PCM, with 1.2 times the van der Waals radii (1.32 Å for H, and at least 2.4 Å for metals) and no surface tensions. The values in a vacuum are on the same structures. There most ions with two or more negative charges don't bind their last electrons, which only the basis holds in. CCSD(T) is a composite estimate of its basis limit in a vacuum, with ωB97M-V's solvation energy added: Hartree–Fock in quadruple zeta, MP2's correlation extrapolated from triple and quadruple zeta (both by PySCF), and Psi4's DLPNO-CCSD(T) less its local MP2 in triple zeta, with its normal cut-offs, but for a tight one on pairs and looser ones on triples. The bases are jun-cc-pV(n+d)Z for H, B to F and Al to Cl, cc-pwCVnZ for the d block, and aug-cc-pwCVnZ less its highest diffuse shell for the heavier p block, with core potentials from Cu on. The d block's outer cores and the heavier p block's d shells are correlated, and other cores are frozen. On 14 small reactions of ours, the local approximation was 0.014 eV (0.6% of their mean size) from canonical CCSD(T) on average, and at most 0.04 eV (3%), and bound every complex a little too weakly.", "charges_and_bond_orders": "Charges, Wiberg's bond orders (both in intrinsic atomic orbitals) and frontier levels are ωB97M-V's in SMD. Atoms are numbered by their lines in that point's own structure, and angles are in degrees.", "free_energies": "A free energy adds to each method's energy the zero-point and thermal terms of a rigid rotor and harmonic oscillator, with Grimme's free-rotor entropy for soft modes, at 1 mol/L. Each state is the lowest arrangement that was found for it, with no symmetry number or entropy of conformers, so values are for one bond. Changes of conformer and of hydrogen bonds, the moves of protons away from an intermediate's centre or within the reactants' and products' complexes, and a metal's uptake of water are all taken to be fast.", "barriers_and_rates": "The barrier is the largest rise in free energy along the path, from the separate reactants, their complex, or any intermediate that is reached before that rise's top. B3LYP-D4, with estimated thermal terms, judges which minima off the path are so reached. But where such a minimum seemed deep enough to raise the barrier, and its way in lay within about 30 kJ/mol of that top, ωB97M-V at 25 °C settles it for all methods. Every method's barrier is along the path that is lowest by ωB97M-V, which needn't be its own lowest. Rates are Eyring's, with no tunnelling or recrossing. The continuum is that of pure water at 25 °C at every temperature, which is a rough stand-in for a hot or concentrated bath, and its own entropy is counted in the energy. Bringing molecules together costs a gas's entropy here, so a barrier from the separate reactants probably grows too fast with temperature, by roughly 15 kJ/mol in 100 K, and these rates give no reliable activation energy."}, "known_errors": "These calculations missed their check against measurements, in every method. On 31 measured rates of molecules in water, ωB97M-V's barriers are 13 kJ/mol (17%) off on average, which is over a hundredfold in rate. It orders 49 of 53 clearly different pairs of molecules' rates rightly, but its differences are about as far off as the measured ones are large. Against 19 etch rates of Si, Ge and their compounds, each taken as one site's barrier, it's 27 kJ/mol (30%) off, and orders only 16 of 21 clear pairs rightly, so it doesn't predict selectivities. Its 22 activation energies are 30 kJ/mol (51%) too low on average. No molecule tested an oxidation, fluoride's attack on Si, or any bond of Si or Ge but Si–O, and nothing tested HfO₂, ZrO₂, a low-k film or any III–V compound but AlN. For Si–O bonds, ωB97M-V's barriers are 13 kJ/mol (19%) too high on average for four methylsiloxanes with H₃O⁺ and OH⁻, but 30 (30%) too low against six etch rates of silica. Water's own path also runs in such a bath, so a barrier above water's doesn't mean that this etchant slows the step. In our own tests, three new searches in place of the one, with an earlier and less thorough way of following them up, moved 102 barriers by 4 kJ/mol (6%) on average, 13 of them by over 10, and by at most 26. Converging and vibrating the structures again in a triple-zeta basis on every atom moved 21 smaller cases' barriers by 1.2 kJ/mol (1.4%) on average, and by at most 4. The forces leave out the grid's response. Adding it, on a finer grid, moved 34 structures' free energies by 0.3 kJ/mol on average (0.4% of a typical barrier), and by at most 3.", "separate_reactants": {"about": "The zero of every level is the cluster alone at 1 mol/L, and the etchant together with its waters at 1 mol/L, each in the continuum.", "cluster": {"centre": "Si2", "centre's_charge": 1.97, "centre's_neighbours": [{"atoms": "Si2–O5", "group": "OH, which leaves", "length_ang": 1.635, "bond_order": 0.75, "charge": -0.92, "hydrogen_bonds_accepted": 0}, {"atoms": "Si2–O1", "group": "OH", "length_ang": 1.635, "bond_order": 0.75, "charge": -0.92, "hydrogen_bonds_accepted": 0, "angle_from_the_leaving_atom": 114}, {"atoms": "Si2–O3", "group": "OH", "length_ang": 1.635, "bond_order": 0.75, "charge": -0.92, "hydrogen_bonds_accepted": 0, "angle_from_the_leaving_atom": 101}, {"atoms": "Si2–O4", "group": "OH", "length_ang": 1.635, "bond_order": 0.75, "charge": -0.92, "hydrogen_bonds_accepted": 0, "angle_from_the_leaving_atom": 114}], "highest_filled_eV": -11.397, "lowest_empty_eV": 0.559}, "etchant_with_its_waters": {"molecules": "OH⁻ + 3 H₂O", "highest_filled_eV": -9.85}}, "mechanism": "associative: the centre takes a new group, and the bond breaks afterwards", "lowest_path_found": [{"point": "the reactants' complex", "molecules": "SiH₃O₄⁻ + 4 H₂O", "free_energy_at_25_C_kJ_per_mol": {"PBE0-D3(BJ)": -9.0, "r²SCAN-D4": -13.6, "LC-ωPBE-D3(BJ)": -1.6, "CCSD(T)": -8.2, "ωB97M-V in C-PCM": -12.2}, "energy_without_thermal_terms_by_ωB97M-V_kJ_per_mol": -87.2, "centre": "Si2", "centre's_charge": 1.88, "centre's_neighbours": [{"atoms": "Si2–O5", "group": "OH, which leaves", "length_ang": 1.663, "bond_order": 0.7, "charge": -0.96, "hydrogen_bonds_accepted": 0}, {"atoms": "Si2–O1", "group": "OH", "length_ang": 1.658, "bond_order": 0.7, "charge": -0.93, "hydrogen_bonds_accepted": 0, "angle_from_the_leaving_atom": 105}, {"atoms": "Si2–O3", "group": "OH", "length_ang": 1.664, "bond_order": 0.7, "charge": -0.96, "hydrogen_bonds_accepted": 0, "angle_from_the_leaving_atom": 108}, {"atoms": "Si2–O4", "group": "O", "length_ang": 1.588, "bond_order": 0.96, "charge": -1.1, "hydrogen_bonds_accepted": 2, "angle_from_the_leaving_atom": 113}]}, {"point": "saddle 1", "what": "Between the two ends of its descents, Si2–O6 forms.", "unstable_mode_per_cm": "216i", "that_mode_mostly_changes": ["Si2–O6"], "free_energy_at_25_C_kJ_per_mol": {"ωB97M-V": 40.3, "PBE0-D3(BJ)": 45.2, "r²SCAN-D4": 37.7, "LC-ωPBE-D3(BJ)": 48.3, "CCSD(T)": 43.3, "ωB97M-V in C-PCM": 36.1}, "energy_without_thermal_terms_by_ωB97M-V_kJ_per_mol": -36.8, "centre": "Si2", "centre's_charge": 1.89, "centre's_neighbours": [{"atoms": "Si2–O5", "group": "OH, which leaves", "length_ang": 1.68, "bond_order": 0.66, "charge": -0.94, "hydrogen_bonds_accepted": 0}, {"atoms": "Si2–O1", "group": "OH", "length_ang": 1.656, "bond_order": 0.72, "charge": -0.92, "hydrogen_bonds_accepted": 0, "angle_from_the_leaving_atom": 95}, {"atoms": "Si2–O3", "group": "OH", "length_ang": 1.658, "bond_order": 0.71, "charge": -0.91, "hydrogen_bonds_accepted": 1, "angle_from_the_leaving_atom": 100}, {"atoms": "Si2–O4", "group": "OH", "length_ang": 1.66, "bond_order": 0.72, "charge": -0.92, "hydrogen_bonds_accepted": 0, "angle_from_the_leaving_atom": 99}, {"atoms": "Si2–O6", "group": "OH", "length_ang": 2.33, "bond_order": 0.23, "charge": -0.91, "hydrogen_bonds_accepted": 2, "angle_from_the_leaving_atom": 175}]}, {"point": "intermediate 1", "what": "an adduct", "molecules": "SiH₅O₅⁻ + 3 H₂O", "free_energy_at_25_C_kJ_per_mol": {"ωB97M-V": 11.8, "PBE0-D3(BJ)": 18.8, "r²SCAN-D4": 13.5, "LC-ωPBE-D3(BJ)": 18.9, "CCSD(T)": 12.1, "ωB97M-V in C-PCM": 10.8}, "energy_without_thermal_terms_by_ωB97M-V_kJ_per_mol": -73.1, "centre": "Si2", "centre's_charge": 1.86, "centre's_neighbours": [{"atoms": "Si2–O5", "group": "OH, which leaves", "length_ang": 1.765, "bond_order": 0.58, "charge": -0.97, "hydrogen_bonds_accepted": 0}, {"atoms": "Si2–O1", "group": "OH", "length_ang": 1.692, "bond_order": 0.68, "charge": -0.93, "hydrogen_bonds_accepted": 0, "angle_from_the_leaving_atom": 90}, {"atoms": "Si2–O3", "group": "OH", "length_ang": 1.705, "bond_order": 0.64, "charge": -0.9, "hydrogen_bonds_accepted": 1, "angle_from_the_leaving_atom": 90}, {"atoms": "Si2–O4", "group": "OH", "length_ang": 1.71, "bond_order": 0.64, "charge": -0.9, "hydrogen_bonds_accepted": 1, "angle_from_the_leaving_atom": 93}, {"atoms": "Si2–O6", "group": "OH", "length_ang": 1.774, "bond_order": 0.54, "charge": -0.91, "hydrogen_bonds_accepted": 1, "angle_from_the_leaving_atom": 177}]}, {"point": "saddle 2", "what": "Between the two ends of its descents, Si2–O5 breaks.", "unstable_mode_per_cm": "170i", "that_mode_mostly_changes": ["Si2–O5"], "free_energy_at_25_C_kJ_per_mol": {"ωB97M-V": 37.3, "PBE0-D3(BJ)": 41.9, "r²SCAN-D4": 32.9, "LC-ωPBE-D3(BJ)": 46.1, "CCSD(T)": 41.1, "ωB97M-V in C-PCM": 33.7}, "energy_without_thermal_terms_by_ωB97M-V_kJ_per_mol": -39.7, "centre": "Si2", "centre's_charge": 1.89, "centre's_neighbours": [{"atoms": "Si2–O5", "group": "OH, which leaves", "length_ang": 2.389, "bond_order": 0.21, "charge": -0.9, "hydrogen_bonds_accepted": 2}, {"atoms": "Si2–O1", "group": "OH", "length_ang": 1.661, "bond_order": 0.71, "charge": -0.93, "hydrogen_bonds_accepted": 0, "angle_from_the_leaving_atom": 80}, {"atoms": "Si2–O3", "group": "OH", "length_ang": 1.642, "bond_order": 0.75, "charge": -0.94, "hydrogen_bonds_accepted": 0, "angle_from_the_leaving_atom": 84}, {"atoms": "Si2–O4", "group": "OH", "length_ang": 1.678, "bond_order": 0.66, "charge": -0.95, "hydrogen_bonds_accepted": 0, "angle_from_the_leaving_atom": 175}, {"atoms": "Si2–O8", "group": "OH", "length_ang": 1.657, "bond_order": 0.72, "charge": -0.93, "hydrogen_bonds_accepted": 0, "angle_from_the_leaving_atom": 80}]}, {"point": "the products' complex", "molecules": "SiH₃O₄⁻ + 4 H₂O", "free_energy_at_25_C_kJ_per_mol": {"ωB97M-V": -11.2, "PBE0-D3(BJ)": -13.9, "r²SCAN-D4": -16.3, "LC-ωPBE-D3(BJ)": -6.2, "CCSD(T)": -12.0, "ωB97M-V in C-PCM": -15.5}, "energy_without_thermal_terms_by_ωB97M-V_kJ_per_mol": -82.4, "centre": "Si2", "centre's_charge": 1.88, "centre's_neighbours": [{"atoms": "Si2–O5", "group": "OH₂, which leaves", "length_ang": 3.629, "bond_order": 0, "charge": -0.82, "hydrogen_bonds_accepted": 1}, {"atoms": "Si2–O1", "group": "OH", "length_ang": 1.653, "bond_order": 0.72, "charge": -0.96, "hydrogen_bonds_accepted": 0}, {"atoms": "Si2–O3", "group": "O", "length_ang": 1.589, "bond_order": 0.94, "charge": -1.09, "hydrogen_bonds_accepted": 2}, {"atoms": "Si2–O4", "group": "OH", "length_ang": 1.674, "bond_order": 0.68, "charge": -0.94, "hydrogen_bonds_accepted": 0}, {"atoms": "Si2–O7", "group": "OH", "length_ang": 1.654, "bond_order": 0.72, "charge": -0.96, "hydrogen_bonds_accepted": 0}], "imaginary_modes_counted_as_real_per_cm": ["19i"]}], "barrier": {"at_25_C_kJ_per_mol": {"ωB97M-V": 49.4, "PBE0-D3(BJ)": 54.1, "r²SCAN-D4": 51.3, "LC-ωPBE-D3(BJ)": 49.8, "CCSD(T)": 51.5, "ωB97M-V in C-PCM": 48.3}, "range_over_the_methods_kJ_per_mol": 5.8, "that_range_as_percent_of_ωB97M-V's_barrier": 12, "by_ωB97M-V_it_runs": "from the reactants' complex to saddle 1", "its_parts_by_ωB97M-V_kJ_per_mol": {"energy_in_a_vacuum": 37.6, "the_continuum": 12.8, "zero_point_energy": -3.0, "thermal_enthalpy": -1.5, "minus_T_times_entropy": 3.5}, "the_same_rise_by_the_structures'_B3LYP-D4_kJ_per_mol": 63.5}, "rates": [{"celsius": 25, "barrier_by_ωB97M-V_kJ_per_mol": 49.4, "log10_of_the_rate_per_second_with_1_mol_per_L_of_etchant": {"ωB97M-V": 4.1, "PBE0-D3(BJ)": 3.3, "r²SCAN-D4": 3.8, "LC-ωPBE-D3(BJ)": 4.1, "CCSD(T)": 3.8, "ωB97M-V in C-PCM": 4.3}, "log10_of_the_dilute_rate_constant_from_the_separate_reactants_by_ωB97M-V_L_per_mol_s": 5.7}, {"celsius": 80, "barrier_by_ωB97M-V_kJ_per_mol": 51.7, "log10_of_the_rate_per_second_with_1_mol_per_L_of_etchant": {"ωB97M-V": 5.2, "PBE0-D3(BJ)": 4.5, "r²SCAN-D4": 5.2, "LC-ωPBE-D3(BJ)": 4.0, "CCSD(T)": 4.8, "ωB97M-V in C-PCM": 5.6}}], "starts_in_the_search": 9472, "series": ["Si–OH, with OH or OSiH₃ on the centre, in which what changes is the number of OSiH₃ groups on the centre", "Si–OH, with OH or F on the centre, in which what changes is the number of F groups on the centre", "Si(OH)₃ bound to a precursor's leftover group, in which what changes is the group that leaves", "Si–OH, with OH or CH₃ on the centre, in which what changes is the number of CH₃ groups on the centre", "Si(OH)₃–OH with each etchant"], "structures_ang": {"the separate cluster": ["O -0.570 -1.533 0.011", "Si 0.000 -0.001 0.001", "O -1.111 1.107 -0.460", "O 1.263 -0.134 -1.029", "O 0.416 0.558 1.480", "H -1.345 -1.737 0.555", "H -1.536 1.007 -1.324", "H 1.793 0.654 -1.218", "H 1.091 0.079 1.984"], "the reactants' complex": ["O 3.010 0.161 -1.409", "Si 1.501 0.256 -0.729", "O 0.480 0.630 -1.989", "O 1.117 -1.095 0.012", "O 1.559 1.573 0.286", "O -0.951 1.541 1.542", "O 0.160 -0.845 2.454", "O -2.071 0.471 -0.816", "O -1.267 -2.084 -0.428", "H 3.336 0.948 -1.869", "H -0.469 0.670 -1.739", "H -0.317 -1.753 -0.303", "H 0.716 1.722 0.773", "H -0.662 0.708 1.984", "H 0.889 -0.658 3.064", "H 0.592 -0.957 1.549", "H -1.467 1.234 0.765", "H -2.951 0.594 -1.202", "H -1.253 -2.606 -1.244", "H -1.950 -0.509 -0.700"], "saddle 1": ["O -1.034 1.777 0.554", "Si 0.395 1.136 1.091", "O 1.452 0.514 -0.024", "O 0.498 0.484 2.614", "O 1.112 2.628 1.382", "O -0.770 -0.831 0.644", "O -1.730 -0.903 -1.789", "O 0.371 0.706 -2.678", "O 1.234 -2.272 -0.052", "H -1.641 1.067 0.296", "H 1.481 -0.466 -0.114", "H 0.179 -0.430 2.660", "H -1.410 -1.101 1.318", "H 0.354 -1.863 0.256", "H -1.420 -0.886 -0.823", "H -2.585 -0.447 -1.790", "H 0.842 0.756 -1.823", "H 2.032 2.592 1.675", "H -0.418 0.157 -2.458", "H 1.058 -2.618 -0.939"], "intermediate 1": ["O -1.045 -2.304 -1.632", "Si -0.738 -0.878 -0.775", "O -0.147 0.566 -1.465", "O -0.985 -0.908 0.917", "O -2.390 -0.345 -1.095", "O 0.944 -1.391 -0.544", "O 2.758 0.118 0.729", "O -0.478 2.730 0.321", "O 0.573 0.949 2.268", "H -1.958 -2.350 -1.947", "H 0.820 0.592 -1.505", "H -1.907 -0.722 1.144", "H -2.540 0.592 -0.909", "H 1.026 -2.298 -0.218", "H 3.077 0.769 0.086", "H 2.107 -0.448 0.224", "H -0.114 2.239 1.091", "H -0.429 2.060 -0.395", "H -0.010 0.258 1.875", "H 1.436 0.772 1.829"], "saddle 2": ["O 0.757 -1.111 -2.059", "Si -0.475 -1.397 -0.982", "O -0.043 -1.538 0.597", "O -0.805 -2.999 -1.360", "O -0.135 0.938 -0.613", "O 0.755 0.406 2.469", "O 2.240 1.394 0.323", "O -1.997 -0.837 -1.324", "O -1.452 1.781 1.450", "H 1.103 -0.210 -1.960", "H 0.231 -0.771 1.146", "H -0.064 -3.611 -1.260", "H -0.997 1.469 0.590", "H -0.053 0.944 2.302", "H 1.419 0.796 1.855", "H 1.334 1.226 -0.117", "H -2.068 0.112 -1.141", "H 2.824 0.703 -0.024", "H -0.316 1.455 -1.412", "H -2.259 1.250 1.519"], "the products' complex": ["O 1.992 0.358 1.090", "Si 0.827 -0.438 0.228", "O -0.580 0.295 0.157", "O 1.369 -0.640 -1.343", "O -0.605 2.878 -0.125", "O -2.706 -1.128 -0.297", "O 0.815 -1.916 0.970", "O 2.034 3.053 0.512", "O -1.352 -3.437 0.197", "H 2.081 1.322 0.891", "H -1.900 -0.539 -0.107", "H 2.228 -1.076 -1.442", "H -0.628 1.865 -0.045", "H -3.344 -0.926 0.404", "H 2.552 3.247 -0.284", "H 0.087 -2.523 0.694", "H 1.085 3.097 0.221", "H -0.807 3.066 -1.054", "H -1.216 -3.895 -0.646", "H -1.933 -2.660 -0.020"]}, "run_times": ["search by a learned potential (OrbMol-v2) plus a model of solvation, 2 runs (11 to 20 atoms): 298 to 1,480 s each on 16 vCPUs (AMD EPYC).", "convergence of saddles, with the descents to their ends, by B3LYP-D4 in C-PCM water, in PySCF, 2 runs (20 atoms): 471 to 542 s each on 8 vCPUs (AMD EPYC).", "relaxation of the lowest candidates by B3LYP-D4 in C-PCM water, in PySCF, 3 runs (20 atoms): 224 to 354 s each on 8 vCPUs (AMD EPYC).", "vibrations by B3LYP-D4 in C-PCM water, in PySCF, 5 runs (20 atoms): 294 to 365 s each on 16 vCPUs (AMD EPYC, Intel Xeon).", "search by a learned potential (OrbMol-v2) plus a model of solvation, 2 runs (3 to 9 atoms): 10 to 208 s each on 4 vCPUs (AMD EPYC).", "relaxation of the lowest candidates by B3LYP-D4 in C-PCM water, in PySCF, 3 runs (3 to 11 atoms): 17 to 108 s each on 4 vCPUs (AMD EPYC).", "vibrations by B3LYP-D4 in C-PCM water, in PySCF, 3 runs (3 to 11 atoms): 7 to 101 s each on 4 vCPUs (AMD EPYC).", "def2-TZVPD single points in PySCF, in four functionals in SMD water, and in ωB97M-V also in C-PCM and a vacuum, 8 runs (3 to 20 atoms): 18 to 514 s each on 4 vCPUs (AMD EPYC, Intel Xeon)."]}